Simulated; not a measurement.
{"formula": "Hf3Ta3N", "space_group": "Fd-3m", "property": "orbital make-up of the electronic states", "method": {"name": "r²SCAN, with Löwdin's projections of the states", "program": "our DFT code", "known_error": "In our tests on 61 crystals, our DFT code and VASP agreed within 0.05 eV on a centre and 1 point on a share nine times in ten, but another choice of orbitals often changes a share by 10 to 60% of itself, and typically moves a centre by 0.1 eV, or by 0.3 for an early metal's d and 0.7 for a metal's p."}, "notes": ["Our DFT code projects the states on free atoms' orbitals, made orthogonal by Löwdin's method, and our own script averages over energy, so counts and shares are approximate.", "A shell's centre is the mean energy of the middle 80% of its filled states, over all its element's atoms, and its marks are the means around their 10% and 90% points. Its count includes its share of the bonds, so a formally empty shell has one too.", "What a shell has below the lowest energy that is counted, as in the 2s bands of N, O and F, is left out, so its count can be short.", "Energies are from the Fermi level, and states are counted down to −12 eV. A shell may have gaps between its marks, so its centre is a mean and needn't be a level. Weight in a distant band can pull a mark far out, and the centre too.", "Densities of states are of both spins, and are converged to about 5%, except beside narrow peaks and in dips. Those at the Fermi level are averaged over about 0.1 eV, so beside a steep edge they take in its tail.", "The rest of the states lies in shells that aren't named, such as most elements' outer s, or in no orbital, as between the atoms. Most metals' empty p shells aren't projected on, so their neighbours' counts and shares take in part of that weight.", "These states are calculated without spin–orbit coupling, which would split Hf 5d and Ta 5d."], "structure": {"origin_choice": 2, "cell": {"a": 12.516}, "sites": [["Hf", "48f", 0.4407, 0.125, 0.125], ["Ta", "16c", 0, 0, 0], ["Ta", "32e", 0.2092, 0.2092, 0.2092], ["N", "16d", 0.5, 0.5, 0.5]], "relaxed_in": "r²SCAN", "starting_structure": "a guess, made by putting other elements into a known structure and scaling its cell"}, "values": {"filled_shells": {"Hf 5d": {"electrons_per_atom": 2.8, "centre_eV": -1.92, "lower_mark_eV": -4.9, "upper_mark_eV": -0.3}, "Ta 5d": {"electrons_per_atom": 4.1, "centre_eV": -1.66, "lower_mark_eV": -3.5, "upper_mark_eV": -0.3}, "N 2p": {"electrons_per_atom": 4.1, "centre_eV": -4.4, "lower_mark_eV": -5.7, "upper_mark_eV": -2.4}}, "states_at_the_fermi_level_per_eV_per_atom": 0.89, "mean_states_per_eV_per_atom_in_ranges_from_the_fermi_level": {"−1.5 to 0 eV": 1.21, "−0.3 to 0 eV": 1.17, "0 to 0.3 eV": 0.72, "0 to 1.5 eV": 0.48}, "shares_at_the_fermi_level_percent": {"Ta 5d": 46, "Hf 5d": 37, "N 2p": 2, "the rest": 15}, "states_at_the_fermi_level_per_eV_per_atom_of_its_element": {"Hf 5d": 0.77, "Ta 5d": 0.96, "N 2p": 0.097}}, "ground_state": {"method": "r²SCAN", "program": "our DFT code", "energy_above_hull_meV_per_atom": 103, "magnetic_order": "none"}, "notes_on_the_results": {"notes": ["Within 1.5 eV of the Fermi level the density of states, per eV and atom and averaged over about 0.1 eV, is highest (1.57) at −1.40 eV. It stays above half of that from −1.58 to +0.13 eV, which reaches beyond those 1.5 eV. Within 1.5 eV of the Fermi level it is lowest (0.019) at +1.45 eV."]}, "run_times": {"this_property": ["Our DFT code, r²SCAN single point with density of states (28 atoms, 5×5×5 k-mesh, 9×9×9 k-mesh for the density of states): 43 s on 16 vCPUs (AMD EPYC)."]}}